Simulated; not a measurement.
{"material": "F-43m BP(110) on R-3m Bi₂Te₃(0001)", "family": "junctions of semiconductors and insulators", "design": {"substrate": "Bi2Te3", "film": "BP", "fit": 1}, "method": "One abrupt interface between two stoichiometric slabs in vacuum, at 0 K, with the film strained to the substrate. Indices are on the axes of each space group's standard setting. Each crystal was relaxed beforehand in r²SCAN+rVV10 in VASP. The learned potential PET-MAD ranked its faces and endings, and with D3 chose the arrangement, and but for magnetic metals and some other magnets set the film's thinning and inner displacements and each slab's far face, which DFT holds as they are. r²SCAN+rVV10 in our DFT code (PAW, 480 eV, dipole correction) relaxed up to 6 Å on each side of the interface, and the same atoms of each slab alone, for up to three pairs of endings. The values are those of the pair with the highest work of separation less the cost of its two cuts, which is the potential's less what the bare slabs gain in DFT. Band edges are those of the unstrained bulk crystals in HSE06, plus any spin–orbit shift, lined up by the atoms' potentials in each slab's middle, and followed to the interface along any field there. The spin–orbit shifts of Bi₂Te₃ are HSE06's own, on that build. They're how far the whole zone's edges move, against the mean potential, when the coupling is turned on.", "check_against_measurements": {"summary": "The valence offsets were compared with published measurements on 103 pairs, whatever face was measured, and the conduction offsets on 40, many of them derived from measured gaps. They were 0.91 and 0.93 eV off (root mean square). Half of the valence offsets were within 0.38 eV, but 19 missed by over 1 eV, and the worst by 3.9 eV. Sorted afterwards, those with a face that is said to be made neutral by a partly filled plane, or with a warning of a field, did no better than predicting no change, and those with a gap of over 6 eV were about 1.2 eV off. The work and the dipole are unchecked. About a fifth of the library was added after this comparison: most of its magnets, ordered alloys and semimetals, every crystal of over 24 atoms, and those with Pr, Nd or a noble gas.", "properties": {"valence offset": {"bar": "missed, with a mean error in a change of 0.92 eV, against a bar of 0.35 and 1.76 for predicting no change", "least_change_taken_as_resolved": "0.95 eV"}, "conduction offset": {"bar": "missed, with a mean error in a change of 0.70 eV, against a bar of 0.35 and 1.42 for predicting no change", "least_change_taken_as_resolved": "0.95 eV"}}}, "known_limit": "Our DFT code often warns that a k-mesh, which is shifted off Γ, lacks the crystal's symmetry. For 107 bulk crystals with that warning, the HSE06 gaps were within 0.1 eV of VASP's. Its effect on the slabs is untested.", "warnings": ["Nothing tests how far the two crystals would react in time, or whether this interface could be grown. Other faces, endings or oxygen contents can give very different values."], "caution": "Some of these results are doubtful; see the notes after them.", "substrate": {"formula": "Bi2Te3", "space_group": "R-3m", "lattice_lengths_A": [4.393, 4.393, 31.582], "face": "(0001)", "cells_in_the_ending": 1, "outer_planes_before_relaxing": "Te, Bi at 1.7 Å", "on_the_relaxed_bare_face": "each element's outermost atom lies at a depth of 0.0 Å for Te and 1.7 Å for Bi", "hse06_gap_eV": 0.08, "r2scan_rvv10_gap_without_spin_orbit_coupling_eV": 0.72, "spin_orbit_coupling_included": true, "bare_ionisation_energy_eV": 5.3, "bare_electron_affinity_eV": 5.21}, "film": {"formula": "BP", "space_group": "F-43m", "lattice_lengths_A": [4.527, 4.527, 4.527], "face": "(110)", "cells_in_the_ending": 1, "outer_planes_before_relaxing": "BP, BP at 1.6 Å", "on_the_relaxed_bare_face": "each element's outermost atom lies at a depth of 0.0 Å for P and 0.5 Å for B", "note": "The lattice lengths are the unstrained crystal's, and the bare levels the strained film's.", "hse06_gap_eV": 1.95, "r2scan_rvv10_gap_without_spin_orbit_coupling_eV": 1.38, "spin_orbit_coupling_included": false, "bare_ionisation_energy_eV": 5.74, "bare_electron_affinity_eV": 3.79}, "fit": "5 cells of BP(110) on 4 of Bi₂Te₃(0001), with [001] along [1-210], in 66.9 Å² and 200 atoms; the film is strained by −2.9% and −4.9% in the plane and +1.2% along its normal", "values": {"valence_offset_eV": -0.25, "conduction_offset_eV": 1.62, "work_of_separation_J_per_m2": 0.25, "shortest_distance_across_A": 3.25, "interface_dipole_eV": 0.19, "alignment": "straddling (type I), with the lower conduction edge in Bi₂Te₃ and the higher valence edge in Bi₂Te₃"}, "standard_errors": {}, "definitions": {"valence_offset_eV": "The film's valence edge less the substrate's.", "conduction_offset_eV": "The film's conduction edge less the substrate's.", "work_of_separation_J_per_m2": "The energy to part the interface into two relaxed slabs, with the film still strained.", "shortest_distance_across_A": "The shortest distance between an atom of the substrate and one of the film.", "interface_dipole_eV": "How far joining raises the film's levels against the substrate's, from where a common vacuum level puts them."}, "search": ["the learned potential PET-MAD, with D3's dispersion, relaxed 32 placings, and has a work of separation of 0.20 J/m² for this one", "Bi₂Te₃ ends, before relaxing and in one cell of its face, in Te, Bi at 1.7 Å", "BP ends, before relaxing and in one cell of its face, in BP, BP at 1.6 Å"], "other_endings": [], "bonding": "shortest distance across 3.25 Å (P–Te, the film's atom first); contacts within 1.17 times their covalent radii and 0.7 Å of both atoms' shortest: none", "structure": {"cell_A": [[4.393, 0.0, 0.0], [0.0, 15.218, 0.0], [0.0, 0.0, 67.2]], "symbols": "Te Bi Te Bi Te Te Bi Te Bi Te Te Bi Te Bi Te Te Bi Te Bi Te Te Bi Te Bi Te Te Bi Te Bi Te Te Bi Te Bi Te Te Bi Te Bi Te Te Bi Te Bi Te Te Bi Te Bi Te Te Bi Te Bi Te Te Bi Te Bi Te B P B P B P B P B P B P B P B P B P B P B P B P B P B P B P B P B P B P B P B P B P B P B P B P B P B P B P B P B P B P B P B P B P B P B P B P B P B P B P B P B P B P B P B P B P B P B P B P B P B P B P B P B P B P B P B P B P B P B P B P B P B P B P B P B P B P B P B P B P B P", "substrate_atoms": 60, "positions_from_the_learned_potential_A": [[0.01, 0.0, 7.13], [2.2, 1.27, 8.83], [0.0, 2.54, 10.9], [0.0, 0.0, 12.93], [2.2, 1.27, 14.65], [0.0, 2.54, 17.66], [2.2, 3.8, 19.38], [2.2, 1.27, 21.42], [0.0, 2.54, 23.46], [2.2, 3.8, 25.18], [2.2, 1.27, 28.19], [4.39, 2.54, 29.91], [4.34, 0.05, 31.99], [2.3, 1.29, 34.56], [0.07, 2.27, 36.48], [2.2, 3.81, 7.13], [0.01, 5.08, 8.83], [2.2, 6.34, 10.9], [2.2, 3.8, 12.93], [4.39, 5.07, 14.65], [2.2, 6.34, 17.66], [4.39, 7.61, 19.38], [4.39, 5.07, 21.42], [2.2, 6.34, 23.46], [4.39, 7.61, 25.18], [0.0, 5.07, 28.19], [2.2, 6.34, 29.91], [2.21, 3.79, 31.89], [0.01, 5.16, 33.84], [2.22, 6.36, 35.57], [0.01, 7.61, 7.13], [2.2, 8.88, 8.83], [0.0, 10.15, 10.9], [0.0, 7.61, 12.93], [2.2, 8.88, 14.65], [0.0, 10.15, 17.66], [2.2, 11.41, 19.38], [2.2, 8.88, 21.42], [0.0, 10.15, 23.46], [2.2, 11.41, 25.18], [2.2, 8.88, 28.19], [4.39, 10.15, 29.91], [0.01, 7.56, 32.0], [2.23, 8.96, 34.03], [0.03, 10.2, 35.72], [2.2, 11.42, 7.13], [0.01, 12.69, 8.83], [2.2, 13.95, 10.9], [2.2, 11.41, 12.93], [4.39, 12.68, 14.65], [2.2, 13.95, 17.66], [4.39, 15.22, 19.38], [4.39, 12.68, 21.42], [2.2, 13.95, 23.46], [4.39, 15.22, 25.18], [0.0, 12.68, 28.19], [2.2, 13.95, 29.91], [2.19, 11.39, 31.89], [4.37, 12.7, 33.84], [2.18, 13.8, 35.65], [1.1, 0.14, 59.55], [0.15, 13.83, 60.07], [3.58, 13.83, 58.28], [2.45, 0.13, 58.24], [1.38, 0.13, 56.61], [0.25, 13.83, 56.64], [3.58, 13.83, 55.01], [2.45, 0.13, 55.01], [1.38, 0.13, 53.39], [0.25, 13.83, 53.39], [3.58, 13.83, 51.77], [2.45, 0.13, 51.77], [1.38, 0.13, 50.15], [0.25, 13.83, 50.15], [3.58, 13.83, 48.53], [2.45, 0.13, 48.52], [1.38, 0.13, 46.9], [0.25, 13.83, 46.9], [3.58, 13.83, 45.28], [2.45, 0.13, 45.28], [1.39, 0.14, 43.65], [0.25, 13.84, 43.67], [3.58, 13.84, 42.05], [2.44, 0.14, 42.02], [1.4, 0.14, 40.37], [0.27, 13.83, 40.43], [3.33, 13.83, 39.1], [2.39, 0.13, 38.63], [1.1, 3.18, 59.55], [0.15, 1.66, 60.07], [3.58, 1.66, 58.28], [2.45, 3.18, 58.24], [1.38, 3.18, 56.61], [0.25, 1.65, 56.64], [3.58, 1.66, 55.01], [2.45, 3.18, 55.01], [1.38, 3.18, 53.39], [0.25, 1.66, 53.39], [3.58, 1.66, 51.77], [2.45, 3.18, 51.77], [1.38, 3.18, 50.15], [0.25, 1.66, 50.15], [3.58, 1.66, 48.53], [2.45, 3.18, 48.52], [1.38, 3.18, 46.9], [0.25, 1.66, 46.9], [3.58, 1.66, 45.28], [2.45, 3.18, 45.28], [1.38, 3.17, 43.66], [0.24, 1.65, 43.64], [3.58, 1.65, 42.0], [2.44, 3.17, 42.03], [1.37, 3.18, 40.4], [0.25, 1.65, 40.33], [3.5, 1.68, 38.76], [2.35, 3.19, 38.67], [1.1, 6.22, 59.55], [0.15, 4.7, 60.07], [3.58, 4.7, 58.28], [2.45, 6.22, 58.24], [1.38, 6.22, 56.61], [0.25, 4.7, 56.64], [3.58, 4.7, 55.01], [2.45, 6.22, 55.01], [1.38, 6.22, 53.39], [0.25, 4.7, 53.39], [3.58, 4.7, 51.77], [2.45, 6.22, 51.77], [1.38, 6.22, 50.15], [0.25, 4.7, 50.15], [3.58, 4.7, 48.53], [2.45, 6.22, 48.52], [1.38, 6.22, 46.9], [0.25, 4.7, 46.9], [3.58, 4.7, 45.28], [2.45, 6.22, 45.28], [1.37, 6.22, 43.68], [0.25, 4.69, 43.67], [3.57, 4.69, 42.07], [2.44, 6.22, 42.07], [1.36, 6.22, 40.45], [0.24, 4.7, 40.45], [3.29, 4.71, 39.13], [2.33, 6.24, 38.71], [1.1, 9.27, 59.55], [0.15, 7.74, 60.07], [3.58, 7.74, 58.28], [2.45, 9.27, 58.24], [1.38, 9.26, 56.61], [0.25, 7.74, 56.64], [3.58, 7.74, 55.01], [2.45, 9.27, 55.01], [1.38, 9.27, 53.39], [0.25, 7.74, 53.39], [3.58, 7.74, 51.77], [2.45, 9.27, 51.77], [1.38, 9.27, 50.15], [0.25, 7.74, 50.15], [3.58, 7.74, 48.53], [2.45, 9.27, 48.52], [1.38, 9.27, 46.9], [0.25, 7.74, 46.9], [3.58, 7.74, 45.28], [2.45, 9.27, 45.28], [1.38, 9.27, 43.67], [0.25, 7.74, 43.68], [3.57, 7.75, 42.08], [2.44, 9.27, 42.05], [1.38, 9.26, 40.41], [0.25, 7.75, 40.46], [3.3, 7.76, 39.15], [2.35, 9.26, 38.61], [1.1, 12.31, 59.55], [0.15, 10.79, 60.07], [3.58, 10.79, 58.28], [2.45, 12.31, 58.24], [1.38, 12.31, 56.61], [0.25, 10.79, 56.64], [3.58, 10.79, 55.01], [2.45, 12.31, 55.01], [1.38, 12.31, 53.39], [0.25, 10.79, 53.39], [3.58, 10.79, 51.77], [2.45, 12.31, 51.77], [1.38, 12.31, 50.15], [0.25, 10.79, 50.15], [3.58, 10.79, 48.53], [2.45, 12.31, 48.52], [1.38, 12.31, 46.9], [0.25, 10.79, 46.9], [3.58, 10.79, 45.28], [2.45, 12.31, 45.28], [1.38, 12.31, 43.66], [0.25, 10.79, 43.68], [3.58, 10.79, 42.07], [2.45, 12.31, 42.04], [1.39, 12.3, 40.41], [0.26, 10.78, 40.44], [3.32, 10.78, 39.12], [2.36, 12.3, 38.64]], "relaxed_positions_A": [[0.01, 0.0, 7.13], [2.2, 1.27, 8.83], [0.0, 2.54, 10.9], [0.0, 0.0, 12.93], [2.2, 1.27, 14.65], [0.0, 2.54, 17.66], [2.2, 3.8, 19.38], [2.2, 1.27, 21.42], [0.0, 2.54, 23.46], [2.2, 3.8, 25.18], [2.2, 1.27, 28.19], [4.39, 2.54, 29.91], [4.39, 0.01, 31.93], [2.22, 1.28, 33.99], [0.0, 2.52, 35.71], [2.2, 3.81, 7.13], [0.01, 5.08, 8.83], [2.2, 6.34, 10.9], [2.2, 3.8, 12.93], [4.39, 5.07, 14.65], [2.2, 6.34, 17.66], [4.39, 7.61, 19.38], [4.39, 5.07, 21.42], [2.2, 6.34, 23.46], [4.39, 7.61, 25.18], [0.0, 5.07, 28.19], [2.2, 6.34, 29.91], [2.21, 3.8, 31.91], [-0.0, 5.06, 33.91], [2.22, 6.35, 35.58], [0.01, 7.61, 7.13], [2.2, 8.88, 8.83], [0.0, 10.15, 10.9], [0.0, 7.61, 12.93], [2.2, 8.88, 14.65], [0.0, 10.15, 17.66], [2.2, 11.41, 19.38], [2.2, 8.88, 21.42], [0.0, 10.15, 23.46], [2.2, 11.41, 25.18], [2.2, 8.88, 28.19], [4.39, 10.15, 29.91], [-0.0, 7.62, 31.96], [2.22, 8.92, 33.98], [0.0, 10.19, 35.71], [2.2, 11.42, 7.13], [0.01, 12.69, 8.83], [2.2, 13.95, 10.9], [2.2, 11.41, 12.93], [4.39, 12.68, 14.65], [2.2, 13.95, 17.66], [4.39, 15.22, 19.38], [4.39, 12.68, 21.42], [2.2, 13.95, 23.46], [4.39, 15.22, 25.18], [0.0, 12.68, 28.19], [2.2, 13.95, 29.91], [2.21, 11.41, 31.91], [4.39, 12.68, 33.92], [2.21, 13.95, 35.61], [1.11, 0.14, 59.71], [0.16, 13.84, 60.23], [3.59, 13.84, 58.44], [2.46, 0.14, 58.4], [1.39, 0.14, 56.77], [0.26, 13.84, 56.79], [3.59, 13.84, 55.16], [2.46, 0.14, 55.16], [1.39, 0.14, 53.54], [0.26, 13.84, 53.54], [3.59, 13.84, 51.92], [2.46, 0.14, 51.92], [1.39, 0.14, 50.3], [0.26, 13.84, 50.3], [3.59, 13.84, 48.68], [2.46, 0.14, 48.68], [1.39, 0.14, 47.06], [0.26, 13.84, 47.06], [3.59, 13.84, 45.44], [2.46, 0.14, 45.44], [1.39, 0.14, 43.81], [0.26, 13.84, 43.82], [3.58, 13.84, 42.21], [2.45, 0.14, 42.18], [1.38, 0.15, 40.55], [0.26, 13.84, 40.56], [3.29, 13.84, 39.25], [2.33, 0.15, 38.75], [1.11, 3.19, 59.71], [0.16, 1.67, 60.23], [3.59, 1.67, 58.44], [2.46, 3.19, 58.4], [1.39, 3.18, 56.77], [0.26, 1.66, 56.79], [3.59, 1.66, 55.16], [2.46, 3.19, 55.16], [1.39, 3.19, 53.54], [0.26, 1.66, 53.54], [3.59, 1.66, 51.92], [2.46, 3.19, 51.92], [1.39, 3.19, 50.3], [0.26, 1.66, 50.3], [3.59, 1.66, 48.68], [2.46, 3.19, 48.68], [1.39, 3.19, 47.06], [0.26, 1.66, 47.06], [3.59, 1.66, 45.44], [2.46, 3.19, 45.44], [1.39, 3.18, 43.82], [0.26, 1.66, 43.82], [3.58, 1.67, 42.2], [2.45, 3.19, 42.18], [1.39, 3.19, 40.55], [0.26, 1.67, 40.56], [3.3, 1.67, 39.24], [2.34, 3.2, 38.74], [1.11, 6.23, 59.71], [0.16, 4.71, 60.23], [3.59, 4.71, 58.44], [2.46, 6.23, 58.4], [1.39, 6.23, 56.77], [0.26, 4.71, 56.79], [3.59, 4.71, 55.16], [2.46, 6.23, 55.16], [1.39, 6.23, 53.54], [0.26, 4.71, 53.54], [3.59, 4.71, 51.92], [2.46, 6.23, 51.92], [1.39, 6.23, 50.3], [0.26, 4.71, 50.3], [3.59, 4.71, 48.68], [2.46, 6.23, 48.68], [1.39, 6.23, 47.06], [0.26, 4.71, 47.06], [3.59, 4.71, 45.44], [2.46, 6.23, 45.44], [1.39, 6.23, 43.83], [0.26, 4.71, 43.83], [3.58, 4.71, 42.22], [2.45, 6.23, 42.21], [1.37, 6.23, 40.6], [0.26, 4.71, 40.59], [3.29, 4.71, 39.28], [2.3, 6.23, 38.83], [1.11, 9.27, 59.71], [0.16, 7.75, 60.23], [3.59, 7.75, 58.44], [2.46, 9.27, 58.4], [1.39, 9.27, 56.77], [0.26, 7.75, 56.79], [3.59, 7.75, 55.16], [2.46, 9.27, 55.16], [1.39, 9.27, 53.54], [0.26, 7.75, 53.54], [3.59, 7.75, 51.92], [2.46, 9.27, 51.92], [1.39, 9.27, 50.3], [0.26, 7.75, 50.3], [3.59, 7.75, 48.68], [2.46, 9.27, 48.68], [1.39, 9.27, 47.06], [0.26, 7.75, 47.06], [3.59, 7.75, 45.44], [2.46, 9.27, 45.44], [1.39, 9.28, 43.82], [0.26, 7.75, 43.83], [3.58, 7.76, 42.22], [2.45, 9.28, 42.18], [1.39, 9.27, 40.55], [0.25, 7.75, 40.59], [3.29, 7.75, 39.28], [2.34, 9.26, 38.73], [1.11, 12.32, 59.71], [0.16, 10.8, 60.23], [3.59, 10.8, 58.44], [2.46, 12.32, 58.4], [1.39, 12.32, 56.77], [0.26, 10.79, 56.79], [3.59, 10.8, 55.16], [2.46, 12.32, 55.16], [1.39, 12.32, 53.54], [0.26, 10.8, 53.54], [3.59, 10.8, 51.92], [2.46, 12.32, 51.92], [1.39, 12.32, 50.3], [0.26, 10.8, 50.3], [3.59, 10.8, 48.68], [2.46, 12.32, 48.68], [1.39, 12.32, 47.06], [0.26, 10.8, 47.06], [3.59, 10.8, 45.44], [2.46, 12.32, 45.44], [1.39, 12.32, 43.81], [0.26, 10.8, 43.82], [3.58, 10.8, 42.2], [2.45, 12.32, 42.18], [1.38, 12.32, 40.55], [0.26, 10.79, 40.56], [3.31, 10.79, 39.23], [2.33, 12.31, 38.73]], "largest_force_eV_per_A": 0.019}, "notes_on_the_results": {"warnings": ["Spin–orbit coupling may close or invert Bi₂Te₃'s gap, so its edges may be out by a few tenths of an eV.", "Alone, the slab of BP has states deep in its gap, as a face that isn't fully reconstructed does. Its bare levels, the dipole and the work may therefore be far from a real surface's, and so may the line-up where the crystals hardly bond.", "The comparison with measurements had no search of the whole zone, and took every spin–orbit shift from r²SCAN, so it doesn't test how the edges of Bi₂Te₃ are found here."]}, "run_times": ["structure search with the learned potential PET-MAD and D3 (200 atoms): 552 s on 16 vCPUs (AMD EPYC).", "r²SCAN+rVV10 potentials and edges of a bulk crystal in our DFT code, 2 runs (2 to 5 atoms): 6 to 7 s each on 16 vCPUs (AMD EPYC, Intel Xeon).", "HSE06 band edges of a bulk crystal in our DFT code, 2 runs (2 to 5 atoms): 7 to 10 s each on 16 vCPUs (AMD EPYC, Intel Xeon).", "r²SCAN+rVV10 relaxation of a slab in our DFT code, 3 runs (60 to 200 atoms): 28 to 1,189 s each on 16 vCPUs (AMD EPYC, Intel Xeon).", "r²SCAN+rVV10 single point of a slab in our DFT code, 3 runs (60 to 200 atoms): 54 to 300 s each on 16 vCPUs (AMD EPYC, Intel Xeon).", "HSE06 band edges of Bi₂Te₃, at listed points and over the zone, in our DFT code (5 atoms): 14 s on 16 vCPUs (AMD EPYC).", "HSE06 band edges of Bi₂Te₃ over the zone, without and with spin–orbit coupling, each started from r²SCAN, in our DFT code (5 atoms): 174 s on 16 vCPUs (Intel Xeon).", "HSE06 band edges of BP, at listed points and over the zone, in our DFT code (2 atoms): 7 s on 16 vCPUs (AMD EPYC)."]}